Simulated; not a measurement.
{"series": "Thermal ALD on NiAl(110) with Al(CH3)3 and then H2", "what_changes": "the metal's precursor", "about": "These values are gathered from the members' own records, and the series may have further members that aren't given here. A pair of members is compared in the methods that have both. The methods disagree on it if two put it in opposite orders, each by more than any stated margin, and it's otherwise too close to tell if one is within that margin. Signs are counted likewise. A percentage is null where the mean size is within the margin. Agreement between methods doesn't show that they're right.", "quantities": [{"quantity": "the lowest temperature at which the precursor by itself goes on depositing its metal, or a carbide, nitride, oxide or phosphide of it, in K", "methods_and_checks": ["Our own mean-field simulations of thermal ALD on one face of the film, every 25 °C from 50 to 650 °C, with rate constants from plane-wave DFT: rev-vdW-DF2's structures and vibrations, and each functional's single points. Doses are 10 Pa of the precursor for 2 s and 100 Pa of each co-reactant for 10 s. optB88-vdW is close kin to rev-vdW-DF2, and RPBE has no dispersion, which can give a molecule a false barrier to landing. The model has only the film's own surface and buries free carbon only where a quantity says so, so it can miss the decomposition that ends a real window. It assumes that by-products never return, so that an uphill cycle can run, that a dose of Si or B limits itself, and that just one layer of a compound film can react in a cycle, and mixes freely. It also assumes that H and a co-reactant's own species don't crowd the precursor's, though in DFT's layers they do. Many windows rest on that, so a note gives rev-vdW-DF2's value with shared crowding where it differs. Each cycle has its own list of steps, whose choice can change a carbon-bearing precursor's growth hundreds of times, and decide whether there is any. A full layer can jam, since a step's products need their whole size in it, which can give a false lack of growth. Growth can be very sensitive to those sizes: making one residue 7% smaller cut one cycle's a hundredfold, and giving fragments that differ only in H their own sizes, in place of one, moved some onsets by over 200 K, in several functionals alike. Growth counts as the film's where it's near its composition, the precursor doesn't go on depositing with its residues, and no one foreign solid stays favoured, with over one atom a nm² of its foreign elements on the face, through all the doses (in unlimited growth, the precursor's) of the last cycle, or of most of the last ones where they swing. One usually is after some dose, so a real film may be impure. Growth doesn't count as self-limited where a longer dose of the precursor, or of a co-reactant with Al or Zn, was found to raise the deposit steeply, to several layers. All four functionals put every checked deposition from a halide, a carbonyl or RuO4 too far uphill, by about half of its enthalpy's mean size, so a lack of growth, or etching, may be false even where they agree. This model missed our pass mark against published processes (70% of each outcome right, and temperatures within 50 K, better than guessing their median and 75% in order). So did an earlier version, whose cases guided its changes. It ran at its own doses, on flat faces, and is fitted to no case, but wasn't built blind to any. Growth counted, self-limited or not, at any temperature that the paper tried, unless one foreign solid stayed favoured. The figures are rev-vdW-DF2's. Its new cases are too few for a pass. Of 6 processes that grew the metal, it grew it in 3, but all of those are just old cases with one more dose. In 6 that grew an oxide or a nitride, it grew no metal, but nothing else either. For 7 precursors, its temperatures of decomposition were a mean 219 K from the published ones (42% of the absolute temperature; +162 K with its sign), or 120 K (23%; +40 K) if their carbon can become graphite, against 85 K for guessing their median. Many of the published ones are only upper bounds, and one is disputed. On the old cases, which are no test of the changes, it grew the metal in 19 of the 24 that did (RPBE in 4, and rev-vdW-DF2 in 2 if every adsorbate crowds every other), and wrongly in 3 of the 11 that didn't. It was off by 78 K (16%; +58 K) in 18 lowest reported temperatures of growth, against 47 K for guessing, and by 267 K (50%; +255 K) in 8 of decomposition, or 126 K (24%; +37 K) with graphite, against 86 K. Temperatures outside 50 to 650 °C count as those ends, and without graphite 9 of the 15 precursors didn't decompose below 650 °C. Most of the processes that grew the metal burn the ligands of Ru, Rh or Ir, and none confirms the model's growth from a chloride, or of a silicide or an aluminide. The model also missed our pass mark on published processes for Co, Cu, Ni, Pt, W and four nitrides, with no silicide or aluminide among them. They were listed beforehand, but the model was then changed after runs on closely related cycles, and a few weren't calculated. In rev-vdW-DF2 it grew the metal in 13 of 15 that did (7 if every adsorbate crowds every other, and 4 in RPBE), though two of those were only a Cu precursor's own decomposition. The count stayed at 13 until more of nitrogen's steps were added, which made it 14, but that came after these results had been seen, so the gain is no test. It grew the metal in just 2 of 12 more that had been set aside as poorer tests. It grew a conducting nitride in 2 of 10 that did, and only from 450 °C. Of 28 that gave an oxide, another nitride or nothing, it wrongly grew the conductor in 11 (4 with that crowding), and nothing in 14. With O₂ or O₃ as the only co-reactant, all 12 processes of Co, Cu, Ni and W really gave oxides, but it gave the metal in 7. It was off by a mean 122 K (23% of the absolute temperature; +89 K with its sign) in 11 lowest reported temperatures of growth, most of all on the nitrides, against 79 K for guessing their median. In 11 temperatures of decomposition, many only bounds and none on Cu or Ni, it was off by 264 K (51%; +264 K), or 135 K (26%; +84 K) with graphite, against 66 K. Those figures count as 650 °C the 2 that didn't grow below that, and the 7 that didn't decompose (1 with graphite)."], "members": [{"member": "Ni(CH2CHCH2)2", "note": "No temperature can be given in r²SCAN+rVV10 and RPBE. With shared crowding, 498 K. Any metal from the precursor by itself grows at this compound face's rates, though it would soon cover the face, so such growth may be false. The precursor's carbon has no sink in the model's main runs, so any that stays shuts the face, and limits the growth by assumption. A lack of deposition by the precursor alone, or a window's upper end, is therefore no sign that it's stable. In the other limit, if its carbon can also become graphite with no barrier, which may be too easy, the precursor alone first goes on depositing at 150 °C in rev-vdW-DF2. Only bare C atoms and chains become graphite, so any other fragments can jam the face, and delay that by over 100 K.", "rev-vdW-DF2": 548.0}, {"member": "Ni(CH2CHCH2)Cp", "note": "No temperature can be given in rev-vdW-DF2, r²SCAN+rVV10, optB88-vdW and RPBE. The precursor's carbon has no sink in the model's main runs, so any that stays shuts the face, and limits the growth by assumption. A lack of deposition by the precursor alone, or a window's upper end, is therefore no sign that it's stable. In the other limit, if its carbon can also become graphite with no barrier, which may be too easy, the precursor alone first goes on depositing at 400 °C in rev-vdW-DF2. Only bare C atoms and chains become graphite, so any other fragments can jam the face, and delay that by over 100 K."}, {"member": "Ni(CO)4", "note": "Perhaps lower in rev-vdW-DF2, optB88-vdW and RPBE. With shared crowding, 348 K. Any metal from the precursor by itself grows at this compound face's rates, though it would soon cover the face, so such growth may be false. The precursor's carbon has no sink in the model's main runs, so any that stays shuts the face, and limits the growth by assumption. A lack of deposition by the precursor alone, or a window's upper end, is therefore no sign that it's stable. In the other limit, if its carbon can also become graphite with no barrier, which may be too easy, the precursor alone first goes on depositing at 50 °C in rev-vdW-DF2. Only bare C atoms and chains become graphite, so any other fragments can jam the face, and delay that by over 100 K.", "rev-vdW-DF2": 323.0, "r²SCAN+rVV10": 348.0, "RPBE": 323.0}, {"member": "Ni(EtCp)2", "note": "No temperature can be given in RPBE. Any metal from the precursor by itself grows at this compound face's rates, though it would soon cover the face, so such growth may be false. The precursor's carbon has no sink in the model's main runs, so any that stays shuts the face, and limits the growth by assumption. A lack of deposition by the precursor alone, or a window's upper end, is therefore no sign that it's stable. In the other limit, if its carbon can also become graphite with no barrier, which may be too easy, the precursor alone first goes on depositing at 225 °C in rev-vdW-DF2. Only bare C atoms and chains become graphite, so any other fragments can jam the face, and delay that by over 100 K.", "rev-vdW-DF2": 498.0, "r²SCAN+rVV10": 773.0}, {"member": "Ni(Me-amd)2", "note": "Any metal from the precursor by itself grows at this compound face's rates, though it would soon cover the face, so such growth may be false. As the precursor lands, a ligand already lets go of much of its hold on the metal, so its binding includes that, and its first barriers aren't those of the whole molecule. Whether a search finds such a form is partly chance, and can make similar precursors' binding differ by over 2 eV. The precursor's carbon has no sink in the model's main runs, so any that stays shuts the face, and limits the growth by assumption. A lack of deposition by the precursor alone, or a window's upper end, is therefore no sign that it's stable. In the other limit, if its carbon can also become graphite with no barrier, which may be too easy, the precursor alone first goes on depositing at 75 °C in rev-vdW-DF2. Only bare C atoms and chains become graphite, so any other fragments can jam the face, and delay that by over 100 K.", "rev-vdW-DF2": 348.0, "r²SCAN+rVV10": 598.0, "RPBE": 473.0}, {"member": "Ni(PF3)4", "note": "None up to 923 K in rev-vdW-DF2, r²SCAN+rVV10, optB88-vdW and RPBE."}, {"member": "Ni(acac)2", "note": "No temperature can be given in rev-vdW-DF2, r²SCAN+rVV10, optB88-vdW and RPBE. The precursor's carbon has no sink in the model's main runs, so any that stays shuts the face, and limits the growth by assumption. A lack of deposition by the precursor alone, or a window's upper end, is therefore no sign that it's stable. In the other limit, if its carbon can also become graphite with no barrier, which may be too easy, the precursor alone still stops up to 650 °C in rev-vdW-DF2. Other residues, or fragments that don't reach bare C, can still shut the face, so that is no sign of stability either. Near or below the simulated amounts of O*, DFT's layers rebuild the face or react, so their saturation is unsure, and a real face may go on reacting."}, {"member": "Ni(dmap)2", "note": "No temperature can be given in RPBE. Any metal from the precursor by itself grows at this compound face's rates, though it would soon cover the face, so such growth may be false. The precursor's carbon has no sink in the model's main runs, so any that stays shuts the face, and limits the growth by assumption. A lack of deposition by the precursor alone, or a window's upper end, is therefore no sign that it's stable. In the other limit, if its carbon can also become graphite with no barrier, which may be too easy, the precursor alone first goes on depositing at 75 °C in rev-vdW-DF2. Only bare C atoms and chains become graphite, so any other fragments can jam the face, and delay that by over 100 K. Near or below the simulated amounts of O*, DFT's layers rebuild the face or react, so their saturation is unsure, and a real face may go on reacting.", "rev-vdW-DF2": 348.0}, {"member": "Ni(iPr-amd)2", "note": "No temperature can be given in rev-vdW-DF2, r²SCAN+rVV10, optB88-vdW and RPBE. With shared crowding, 723 K. As the precursor lands, a ligand already lets go of much of its hold on the metal, so its binding includes that, and its first barriers aren't those of the whole molecule. Whether a search finds such a form is partly chance, and can make similar precursors' binding differ by over 2 eV. The precursor's carbon has no sink in the model's main runs, so any that stays shuts the face, and limits the growth by assumption. A lack of deposition by the precursor alone, or a window's upper end, is therefore no sign that it's stable. In the other limit, if its carbon can also become graphite with no barrier, which may be too easy, the precursor alone first goes on depositing at 450 °C in rev-vdW-DF2. Only bare C atoms and chains become graphite, so any other fragments can jam the face, and delay that by over 100 K."}, {"member": "Ni(iPr-dad)2", "note": "No temperature can be given in rev-vdW-DF2, r²SCAN+rVV10, optB88-vdW and RPBE. The precursor's carbon has no sink in the model's main runs, so any that stays shuts the face, and limits the growth by assumption. A lack of deposition by the precursor alone, or a window's upper end, is therefore no sign that it's stable. In the other limit, if its carbon can also become graphite with no barrier, which may be too easy, the precursor alone first goes on depositing at 500 °C in rev-vdW-DF2. Only bare C atoms and chains become graphite, so any other fragments can jam the face, and delay that by over 100 K."}, {"member": "Ni(tmeda)Cl2", "note": "No temperature can be given in rev-vdW-DF2, r²SCAN+rVV10, optB88-vdW and RPBE. With shared crowding, 798 K. The precursor's carbon has no sink in the model's main runs, so any that stays shuts the face, and limits the growth by assumption. A lack of deposition by the precursor alone, or a window's upper end, is therefore no sign that it's stable. In the other limit, if its carbon can also become graphite with no barrier, which may be too easy, the precursor alone first goes on depositing at 425 °C in rev-vdW-DF2. Only bare C atoms and chains become graphite, so any other fragments can jam the face, and delay that by over 100 K. Each functional takes free Ni(tmeda)Cl2 at its own lowest spin, with 0 unpaired electrons in rev-vdW-DF2, but 2 in r²SCAN+rVV10 and 2 in RPBE. On the face they all began from rev-vdW-DF2's spin, so one that favours another may bind it too weakly, by up to several tenths of an eV."}, {"member": "NiCl2", "note": "For this halide the functionals may err downhill. rev-vdW-DF2's enthalpy of NiCl2(g) → Ni(s) + Cl2(g) at 25 °C is 0.29 eV, 63% under CCSD(T)'s 0.78 (which uses the metal's measured sublimation), and optB88-vdW's is near it. So their growth, above all by the precursor alone, may be false or begin too cold. Any metal from the precursor by itself grows at this compound face's rates, though it would soon cover the face, so such growth may be false. In rev-vdW-DF2 NiCl2's dose is over 10,000 times its vapour pressure at 50 to 275 °C, so it would probably just condense there. The model doesn't let it, so any growth there may be false.", "rev-vdW-DF2": 623.0, "r²SCAN+rVV10": 923.0, "RPBE": 923.0}, {"member": "NiCp(NO)", "note": "No temperature can be given in rev-vdW-DF2, r²SCAN+rVV10, optB88-vdW and RPBE. The precursor's carbon has no sink in the model's main runs, so any that stays shuts the face, and limits the growth by assumption. A lack of deposition by the precursor alone, or a window's upper end, is therefore no sign that it's stable. In the other limit, if its carbon can also become graphite with no barrier, which may be too easy, the precursor alone still stops up to 650 °C in rev-vdW-DF2. Other residues, or fragments that don't reach bare C, can still shut the face, so that is no sign of stability either. Near or below the simulated amounts of O*, DFT's layers rebuild the face or react, so their saturation is unsure, and a real face may go on reacting."}]}, {"quantity": "the lowest temperature at which one dose of the precursor by itself leaves a C atom a nm² in broken ligands, in K", "methods_and_checks": ["Our own mean-field simulations of thermal ALD on one face of the film, every 25 °C from 50 to 650 °C, with rate constants from plane-wave DFT: rev-vdW-DF2's structures and vibrations, and each functional's single points. Doses are 10 Pa of the precursor for 2 s and 100 Pa of each co-reactant for 10 s. optB88-vdW is close kin to rev-vdW-DF2, and RPBE has no dispersion, which can give a molecule a false barrier to landing. The model has only the film's own surface and buries free carbon only where a quantity says so, so it can miss the decomposition that ends a real window. It assumes that by-products never return, so that an uphill cycle can run, that a dose of Si or B limits itself, and that just one layer of a compound film can react in a cycle, and mixes freely. It also assumes that H and a co-reactant's own species don't crowd the precursor's, though in DFT's layers they do. Many windows rest on that, so a note gives rev-vdW-DF2's value with shared crowding where it differs. Each cycle has its own list of steps, whose choice can change a carbon-bearing precursor's growth hundreds of times, and decide whether there is any. A full layer can jam, since a step's products need their whole size in it, which can give a false lack of growth. Growth can be very sensitive to those sizes: making one residue 7% smaller cut one cycle's a hundredfold, and giving fragments that differ only in H their own sizes, in place of one, moved some onsets by over 200 K, in several functionals alike. Growth counts as the film's where it's near its composition, the precursor doesn't go on depositing with its residues, and no one foreign solid stays favoured, with over one atom a nm² of its foreign elements on the face, through all the doses (in unlimited growth, the precursor's) of the last cycle, or of most of the last ones where they swing. One usually is after some dose, so a real film may be impure. Growth doesn't count as self-limited where a longer dose of the precursor, or of a co-reactant with Al or Zn, was found to raise the deposit steeply, to several layers. All four functionals put every checked deposition from a halide, a carbonyl or RuO4 too far uphill, by about half of its enthalpy's mean size, so a lack of growth, or etching, may be false even where they agree. This model missed our pass mark against published processes (70% of each outcome right, and temperatures within 50 K, better than guessing their median and 75% in order). So did an earlier version, whose cases guided its changes. It ran at its own doses, on flat faces, and is fitted to no case, but wasn't built blind to any. Growth counted, self-limited or not, at any temperature that the paper tried, unless one foreign solid stayed favoured. The figures are rev-vdW-DF2's. Its new cases are too few for a pass. Of 6 processes that grew the metal, it grew it in 3, but all of those are just old cases with one more dose. In 6 that grew an oxide or a nitride, it grew no metal, but nothing else either. For 7 precursors, its temperatures of decomposition were a mean 219 K from the published ones (42% of the absolute temperature; +162 K with its sign), or 120 K (23%; +40 K) if their carbon can become graphite, against 85 K for guessing their median. Many of the published ones are only upper bounds, and one is disputed. On the old cases, which are no test of the changes, it grew the metal in 19 of the 24 that did (RPBE in 4, and rev-vdW-DF2 in 2 if every adsorbate crowds every other), and wrongly in 3 of the 11 that didn't. It was off by 78 K (16%; +58 K) in 18 lowest reported temperatures of growth, against 47 K for guessing, and by 267 K (50%; +255 K) in 8 of decomposition, or 126 K (24%; +37 K) with graphite, against 86 K. Temperatures outside 50 to 650 °C count as those ends, and without graphite 9 of the 15 precursors didn't decompose below 650 °C. Most of the processes that grew the metal burn the ligands of Ru, Rh or Ir, and none confirms the model's growth from a chloride, or of a silicide or an aluminide. The model also missed our pass mark on published processes for Co, Cu, Ni, Pt, W and four nitrides, with no silicide or aluminide among them. They were listed beforehand, but the model was then changed after runs on closely related cycles, and a few weren't calculated. In rev-vdW-DF2 it grew the metal in 13 of 15 that did (7 if every adsorbate crowds every other, and 4 in RPBE), though two of those were only a Cu precursor's own decomposition. The count stayed at 13 until more of nitrogen's steps were added, which made it 14, but that came after these results had been seen, so the gain is no test. It grew the metal in just 2 of 12 more that had been set aside as poorer tests. It grew a conducting nitride in 2 of 10 that did, and only from 450 °C. Of 28 that gave an oxide, another nitride or nothing, it wrongly grew the conductor in 11 (4 with that crowding), and nothing in 14. With O₂ or O₃ as the only co-reactant, all 12 processes of Co, Cu, Ni and W really gave oxides, but it gave the metal in 7. It was off by a mean 122 K (23% of the absolute temperature; +89 K with its sign) in 11 lowest reported temperatures of growth, most of all on the nitrides, against 79 K for guessing their median. In 11 temperatures of decomposition, many only bounds and none on Cu or Ni, it was off by 264 K (51%; +264 K), or 135 K (26%; +84 K) with graphite, against 66 K. Those figures count as 650 °C the 2 that didn't grow below that, and the 7 that didn't decompose (1 with graphite)."], "members": [{"member": "Ni(CH2CHCH2)2", "note": "None up to 923 K in RPBE. Perhaps lower in rev-vdW-DF2, r²SCAN+rVV10 and optB88-vdW. Any metal from the precursor by itself grows at this compound face's rates, though it would soon cover the face, so such growth may be false. The precursor's carbon has no sink in the model's main runs, so any that stays shuts the face, and limits the growth by assumption. A lack of deposition by the precursor alone, or a window's upper end, is therefore no sign that it's stable. In the other limit, if its carbon can also become graphite with no barrier, which may be too easy, the precursor alone first goes on depositing at 150 °C in rev-vdW-DF2. Only bare C atoms and chains become graphite, so any other fragments can jam the face, and delay that by over 100 K.", "rev-vdW-DF2": 323.0, "r²SCAN+rVV10": 323.0, "optB88-vdW": 323.0}, {"member": "Ni(CH2CHCH2)Cp", "note": "None up to 923 K in RPBE. Perhaps lower in r²SCAN+rVV10. The precursor's carbon has no sink in the model's main runs, so any that stays shuts the face, and limits the growth by assumption. A lack of deposition by the precursor alone, or a window's upper end, is therefore no sign that it's stable. In the other limit, if its carbon can also become graphite with no barrier, which may be too easy, the precursor alone first goes on depositing at 400 °C in rev-vdW-DF2. Only bare C atoms and chains become graphite, so any other fragments can jam the face, and delay that by over 100 K.", "rev-vdW-DF2": 423.0, "r²SCAN+rVV10": 323.0, "optB88-vdW": 473.0}, {"member": "Ni(CO)4", "note": "None up to 923 K in RPBE. With shared crowding, none. Any metal from the precursor by itself grows at this compound face's rates, though it would soon cover the face, so such growth may be false. The precursor's carbon has no sink in the model's main runs, so any that stays shuts the face, and limits the growth by assumption. A lack of deposition by the precursor alone, or a window's upper end, is therefore no sign that it's stable. In the other limit, if its carbon can also become graphite with no barrier, which may be too easy, the precursor alone first goes on depositing at 50 °C in rev-vdW-DF2. Only bare C atoms and chains become graphite, so any other fragments can jam the face, and delay that by over 100 K.", "rev-vdW-DF2": 748.0, "r²SCAN+rVV10": 673.0, "optB88-vdW": 823.0}, {"member": "Ni(EtCp)2", "note": "None up to 923 K in rev-vdW-DF2 and RPBE. Perhaps lower in r²SCAN+rVV10. Any metal from the precursor by itself grows at this compound face's rates, though it would soon cover the face, so such growth may be false. The precursor's carbon has no sink in the model's main runs, so any that stays shuts the face, and limits the growth by assumption. A lack of deposition by the precursor alone, or a window's upper end, is therefore no sign that it's stable. In the other limit, if its carbon can also become graphite with no barrier, which may be too easy, the precursor alone first goes on depositing at 225 °C in rev-vdW-DF2. Only bare C atoms and chains become graphite, so any other fragments can jam the face, and delay that by over 100 K.", "r²SCAN+rVV10": 323.0, "optB88-vdW": 498.0}, {"member": "Ni(Me-amd)2", "note": "None up to 923 K in RPBE. Perhaps lower in r²SCAN+rVV10. Any metal from the precursor by itself grows at this compound face's rates, though it would soon cover the face, so such growth may be false. As the precursor lands, a ligand already lets go of much of its hold on the metal, so its binding includes that, and its first barriers aren't those of the whole molecule. Whether a search finds such a form is partly chance, and can make similar precursors' binding differ by over 2 eV. The precursor's carbon has no sink in the model's main runs, so any that stays shuts the face, and limits the growth by assumption. A lack of deposition by the precursor alone, or a window's upper end, is therefore no sign that it's stable. In the other limit, if its carbon can also become graphite with no barrier, which may be too easy, the precursor alone first goes on depositing at 75 °C in rev-vdW-DF2. Only bare C atoms and chains become graphite, so any other fragments can jam the face, and delay that by over 100 K.", "rev-vdW-DF2": 348.0, "r²SCAN+rVV10": 323.0, "optB88-vdW": 398.0}, {"member": "Ni(acac)2", "note": "None up to 923 K in RPBE. Perhaps lower in rev-vdW-DF2, r²SCAN+rVV10 and optB88-vdW. The precursor's carbon has no sink in the model's main runs, so any that stays shuts the face, and limits the growth by assumption. A lack of deposition by the precursor alone, or a window's upper end, is therefore no sign that it's stable. In the other limit, if its carbon can also become graphite with no barrier, which may be too easy, the precursor alone still stops up to 650 °C in rev-vdW-DF2. Other residues, or fragments that don't reach bare C, can still shut the face, so that is no sign of stability either. Near or below the simulated amounts of O*, DFT's layers rebuild the face or react, so their saturation is unsure, and a real face may go on reacting.", "rev-vdW-DF2": 323.0, "r²SCAN+rVV10": 323.0, "optB88-vdW": 323.0}, {"member": "Ni(dmap)2", "note": "None up to 923 K in RPBE. With shared crowding, 423 K. Any metal from the precursor by itself grows at this compound face's rates, though it would soon cover the face, so such growth may be false. The precursor's carbon has no sink in the model's main runs, so any that stays shuts the face, and limits the growth by assumption. A lack of deposition by the precursor alone, or a window's upper end, is therefore no sign that it's stable. In the other limit, if its carbon can also become graphite with no barrier, which may be too easy, the precursor alone first goes on depositing at 75 °C in rev-vdW-DF2. Only bare C atoms and chains become graphite, so any other fragments can jam the face, and delay that by over 100 K. Near or below the simulated amounts of O*, DFT's layers rebuild the face or react, so their saturation is unsure, and a real face may go on reacting.", "rev-vdW-DF2": 398.0, "r²SCAN+rVV10": 398.0}, {"member": "Ni(iPr-amd)2", "note": "None up to 923 K in RPBE. Perhaps lower in rev-vdW-DF2, r²SCAN+rVV10 and optB88-vdW. As the precursor lands, a ligand already lets go of much of its hold on the metal, so its binding includes that, and its first barriers aren't those of the whole molecule. Whether a search finds such a form is partly chance, and can make similar precursors' binding differ by over 2 eV. The precursor's carbon has no sink in the model's main runs, so any that stays shuts the face, and limits the growth by assumption. A lack of deposition by the precursor alone, or a window's upper end, is therefore no sign that it's stable. In the other limit, if its carbon can also become graphite with no barrier, which may be too easy, the precursor alone first goes on depositing at 450 °C in rev-vdW-DF2. Only bare C atoms and chains become graphite, so any other fragments can jam the face, and delay that by over 100 K.", "rev-vdW-DF2": 323.0, "r²SCAN+rVV10": 323.0, "optB88-vdW": 323.0}, {"member": "Ni(iPr-dad)2", "note": "None up to 923 K in RPBE. Perhaps lower in rev-vdW-DF2, r²SCAN+rVV10 and optB88-vdW. The precursor's carbon has no sink in the model's main runs, so any that stays shuts the face, and limits the growth by assumption. A lack of deposition by the precursor alone, or a window's upper end, is therefore no sign that it's stable. In the other limit, if its carbon can also become graphite with no barrier, which may be too easy, the precursor alone first goes on depositing at 500 °C in rev-vdW-DF2. Only bare C atoms and chains become graphite, so any other fragments can jam the face, and delay that by over 100 K.", "rev-vdW-DF2": 323.0, "r²SCAN+rVV10": 323.0, "optB88-vdW": 323.0}, {"member": "Ni(tmeda)Cl2", "note": "With shared crowding, 598 K. The precursor's carbon has no sink in the model's main runs, so any that stays shuts the face, and limits the growth by assumption. A lack of deposition by the precursor alone, or a window's upper end, is therefore no sign that it's stable. In the other limit, if its carbon can also become graphite with no barrier, which may be too easy, the precursor alone first goes on depositing at 425 °C in rev-vdW-DF2. Only bare C atoms and chains become graphite, so any other fragments can jam the face, and delay that by over 100 K. Each functional takes free Ni(tmeda)Cl2 at its own lowest spin, with 0 unpaired electrons in rev-vdW-DF2, but 2 in r²SCAN+rVV10 and 2 in RPBE. On the face they all began from rev-vdW-DF2's spin, so one that favours another may bind it too weakly, by up to several tenths of an eV.", "r²SCAN+rVV10": 348.0, "optB88-vdW": 648.0, "RPBE": 898.0}, {"member": "NiCp(NO)", "note": "The precursor's carbon has no sink in the model's main runs, so any that stays shuts the face, and limits the growth by assumption. A lack of deposition by the precursor alone, or a window's upper end, is therefore no sign that it's stable. In the other limit, if its carbon can also become graphite with no barrier, which may be too easy, the precursor alone still stops up to 650 °C in rev-vdW-DF2. Other residues, or fragments that don't reach bare C, can still shut the face, so that is no sign of stability either. Near or below the simulated amounts of O*, DFT's layers rebuild the face or react, so their saturation is unsure, and a real face may go on reacting.", "rev-vdW-DF2": 598.0, "r²SCAN+rVV10": 623.0, "optB88-vdW": 598.0, "RPBE": 698.0}]}, {"quantity": "the lowest temperature at which the precursor by itself goes on depositing if its carbon can also become graphite with no barrier, in K", "methods_and_checks": ["Our own mean-field simulations of thermal ALD on one face of the film, every 25 °C from 50 to 650 °C, with rate constants from plane-wave DFT: rev-vdW-DF2's structures and vibrations, and each functional's single points. Doses are 10 Pa of the precursor for 2 s and 100 Pa of each co-reactant for 10 s. optB88-vdW is close kin to rev-vdW-DF2, and RPBE has no dispersion, which can give a molecule a false barrier to landing. The model has only the film's own surface and buries free carbon only where a quantity says so, so it can miss the decomposition that ends a real window. It assumes that by-products never return, so that an uphill cycle can run, that a dose of Si or B limits itself, and that just one layer of a compound film can react in a cycle, and mixes freely. It also assumes that H and a co-reactant's own species don't crowd the precursor's, though in DFT's layers they do. Many windows rest on that, so a note gives rev-vdW-DF2's value with shared crowding where it differs. Each cycle has its own list of steps, whose choice can change a carbon-bearing precursor's growth hundreds of times, and decide whether there is any. A full layer can jam, since a step's products need their whole size in it, which can give a false lack of growth. Growth can be very sensitive to those sizes: making one residue 7% smaller cut one cycle's a hundredfold, and giving fragments that differ only in H their own sizes, in place of one, moved some onsets by over 200 K, in several functionals alike. Growth counts as the film's where it's near its composition, the precursor doesn't go on depositing with its residues, and no one foreign solid stays favoured, with over one atom a nm² of its foreign elements on the face, through all the doses (in unlimited growth, the precursor's) of the last cycle, or of most of the last ones where they swing. One usually is after some dose, so a real film may be impure. Growth doesn't count as self-limited where a longer dose of the precursor, or of a co-reactant with Al or Zn, was found to raise the deposit steeply, to several layers. All four functionals put every checked deposition from a halide, a carbonyl or RuO4 too far uphill, by about half of its enthalpy's mean size, so a lack of growth, or etching, may be false even where they agree. This model missed our pass mark against published processes (70% of each outcome right, and temperatures within 50 K, better than guessing their median and 75% in order). So did an earlier version, whose cases guided its changes. It ran at its own doses, on flat faces, and is fitted to no case, but wasn't built blind to any. Growth counted, self-limited or not, at any temperature that the paper tried, unless one foreign solid stayed favoured. The figures are rev-vdW-DF2's. Its new cases are too few for a pass. Of 6 processes that grew the metal, it grew it in 3, but all of those are just old cases with one more dose. In 6 that grew an oxide or a nitride, it grew no metal, but nothing else either. For 7 precursors, its temperatures of decomposition were a mean 219 K from the published ones (42% of the absolute temperature; +162 K with its sign), or 120 K (23%; +40 K) if their carbon can become graphite, against 85 K for guessing their median. Many of the published ones are only upper bounds, and one is disputed. On the old cases, which are no test of the changes, it grew the metal in 19 of the 24 that did (RPBE in 4, and rev-vdW-DF2 in 2 if every adsorbate crowds every other), and wrongly in 3 of the 11 that didn't. It was off by 78 K (16%; +58 K) in 18 lowest reported temperatures of growth, against 47 K for guessing, and by 267 K (50%; +255 K) in 8 of decomposition, or 126 K (24%; +37 K) with graphite, against 86 K. Temperatures outside 50 to 650 °C count as those ends, and without graphite 9 of the 15 precursors didn't decompose below 650 °C. Most of the processes that grew the metal burn the ligands of Ru, Rh or Ir, and none confirms the model's growth from a chloride, or of a silicide or an aluminide. The model also missed our pass mark on published processes for Co, Cu, Ni, Pt, W and four nitrides, with no silicide or aluminide among them. They were listed beforehand, but the model was then changed after runs on closely related cycles, and a few weren't calculated. In rev-vdW-DF2 it grew the metal in 13 of 15 that did (7 if every adsorbate crowds every other, and 4 in RPBE), though two of those were only a Cu precursor's own decomposition. The count stayed at 13 until more of nitrogen's steps were added, which made it 14, but that came after these results had been seen, so the gain is no test. It grew the metal in just 2 of 12 more that had been set aside as poorer tests. It grew a conducting nitride in 2 of 10 that did, and only from 450 °C. Of 28 that gave an oxide, another nitride or nothing, it wrongly grew the conductor in 11 (4 with that crowding), and nothing in 14. With O₂ or O₃ as the only co-reactant, all 12 processes of Co, Cu, Ni and W really gave oxides, but it gave the metal in 7. It was off by a mean 122 K (23% of the absolute temperature; +89 K with its sign) in 11 lowest reported temperatures of growth, most of all on the nitrides, against 79 K for guessing their median. In 11 temperatures of decomposition, many only bounds and none on Cu or Ni, it was off by 264 K (51%; +264 K), or 135 K (26%; +84 K) with graphite, against 66 K. Those figures count as 650 °C the 2 that didn't grow below that, and the 7 that didn't decompose (1 with graphite)."], "members": [{"member": "Ni(CH2CHCH2)2", "note": "No temperature can be given in RPBE. Any metal from the precursor by itself grows at this compound face's rates, though it would soon cover the face, so such growth may be false. The precursor's carbon has no sink in the model's main runs, so any that stays shuts the face, and limits the growth by assumption. A lack of deposition by the precursor alone, or a window's upper end, is therefore no sign that it's stable. In the other limit, if its carbon can also become graphite with no barrier, which may be too easy, the precursor alone first goes on depositing at 150 °C in rev-vdW-DF2. Only bare C atoms and chains become graphite, so any other fragments can jam the face, and delay that by over 100 K.", "rev-vdW-DF2": 423.0, "r²SCAN+rVV10": 423.0}, {"member": "Ni(CH2CHCH2)Cp", "note": "No temperature can be given in RPBE. The precursor's carbon has no sink in the model's main runs, so any that stays shuts the face, and limits the growth by assumption. A lack of deposition by the precursor alone, or a window's upper end, is therefore no sign that it's stable. In the other limit, if its carbon can also become graphite with no barrier, which may be too easy, the precursor alone first goes on depositing at 400 °C in rev-vdW-DF2. Only bare C atoms and chains become graphite, so any other fragments can jam the face, and delay that by over 100 K.", "rev-vdW-DF2": 673.0, "r²SCAN+rVV10": 648.0, "optB88-vdW": 698.0}, {"member": "Ni(CO)4", "note": "Perhaps lower in rev-vdW-DF2, optB88-vdW and RPBE. With shared crowding, 348 K. Any metal from the precursor by itself grows at this compound face's rates, though it would soon cover the face, so such growth may be false. The precursor's carbon has no sink in the model's main runs, so any that stays shuts the face, and limits the growth by assumption. A lack of deposition by the precursor alone, or a window's upper end, is therefore no sign that it's stable. In the other limit, if its carbon can also become graphite with no barrier, which may be too easy, the precursor alone first goes on depositing at 50 °C in rev-vdW-DF2. Only bare C atoms and chains become graphite, so any other fragments can jam the face, and delay that by over 100 K.", "rev-vdW-DF2": 323.0, "r²SCAN+rVV10": 348.0, "optB88-vdW": 323.0, "RPBE": 323.0}, {"member": "Ni(EtCp)2", "note": "No temperature can be given in RPBE. Any metal from the precursor by itself grows at this compound face's rates, though it would soon cover the face, so such growth may be false. The precursor's carbon has no sink in the model's main runs, so any that stays shuts the face, and limits the growth by assumption. A lack of deposition by the precursor alone, or a window's upper end, is therefore no sign that it's stable. In the other limit, if its carbon can also become graphite with no barrier, which may be too easy, the precursor alone first goes on depositing at 225 °C in rev-vdW-DF2. Only bare C atoms and chains become graphite, so any other fragments can jam the face, and delay that by over 100 K.", "rev-vdW-DF2": 498.0, "r²SCAN+rVV10": 623.0, "optB88-vdW": 523.0}, {"member": "Ni(Me-amd)2", "note": "Any metal from the precursor by itself grows at this compound face's rates, though it would soon cover the face, so such growth may be false. As the precursor lands, a ligand already lets go of much of its hold on the metal, so its binding includes that, and its first barriers aren't those of the whole molecule. Whether a search finds such a form is partly chance, and can make similar precursors' binding differ by over 2 eV. The precursor's carbon has no sink in the model's main runs, so any that stays shuts the face, and limits the growth by assumption. A lack of deposition by the precursor alone, or a window's upper end, is therefore no sign that it's stable. In the other limit, if its carbon can also become graphite with no barrier, which may be too easy, the precursor alone first goes on depositing at 75 °C in rev-vdW-DF2. Only bare C atoms and chains become graphite, so any other fragments can jam the face, and delay that by over 100 K.", "rev-vdW-DF2": 348.0, "r²SCAN+rVV10": 598.0, "optB88-vdW": 398.0, "RPBE": 473.0}, {"member": "Ni(acac)2", "note": "No temperature can be given in rev-vdW-DF2, r²SCAN+rVV10, optB88-vdW and RPBE. The precursor's carbon has no sink in the model's main runs, so any that stays shuts the face, and limits the growth by assumption. A lack of deposition by the precursor alone, or a window's upper end, is therefore no sign that it's stable. In the other limit, if its carbon can also become graphite with no barrier, which may be too easy, the precursor alone still stops up to 650 °C in rev-vdW-DF2. Other residues, or fragments that don't reach bare C, can still shut the face, so that is no sign of stability either. Near or below the simulated amounts of O*, DFT's layers rebuild the face or react, so their saturation is unsure, and a real face may go on reacting."}, {"member": "Ni(dmap)2", "note": "No temperature can be given in RPBE. Any metal from the precursor by itself grows at this compound face's rates, though it would soon cover the face, so such growth may be false. The precursor's carbon has no sink in the model's main runs, so any that stays shuts the face, and limits the growth by assumption. A lack of deposition by the precursor alone, or a window's upper end, is therefore no sign that it's stable. In the other limit, if its carbon can also become graphite with no barrier, which may be too easy, the precursor alone first goes on depositing at 75 °C in rev-vdW-DF2. Only bare C atoms and chains become graphite, so any other fragments can jam the face, and delay that by over 100 K. Near or below the simulated amounts of O*, DFT's layers rebuild the face or react, so their saturation is unsure, and a real face may go on reacting.", "rev-vdW-DF2": 348.0, "optB88-vdW": 398.0}, {"member": "Ni(iPr-amd)2", "note": "No temperature can be given in RPBE. As the precursor lands, a ligand already lets go of much of its hold on the metal, so its binding includes that, and its first barriers aren't those of the whole molecule. Whether a search finds such a form is partly chance, and can make similar precursors' binding differ by over 2 eV. The precursor's carbon has no sink in the model's main runs, so any that stays shuts the face, and limits the growth by assumption. A lack of deposition by the precursor alone, or a window's upper end, is therefore no sign that it's stable. In the other limit, if its carbon can also become graphite with no barrier, which may be too easy, the precursor alone first goes on depositing at 450 °C in rev-vdW-DF2. Only bare C atoms and chains become graphite, so any other fragments can jam the face, and delay that by over 100 K.", "rev-vdW-DF2": 723.0, "r²SCAN+rVV10": 798.0, "optB88-vdW": 748.0}, {"member": "Ni(iPr-dad)2", "note": "No temperature can be given in RPBE. The precursor's carbon has no sink in the model's main runs, so any that stays shuts the face, and limits the growth by assumption. A lack of deposition by the precursor alone, or a window's upper end, is therefore no sign that it's stable. In the other limit, if its carbon can also become graphite with no barrier, which may be too easy, the precursor alone first goes on depositing at 500 °C in rev-vdW-DF2. Only bare C atoms and chains become graphite, so any other fragments can jam the face, and delay that by over 100 K.", "rev-vdW-DF2": 773.0, "r²SCAN+rVV10": 848.0, "optB88-vdW": 798.0}, {"member": "Ni(tmeda)Cl2", "note": "With shared crowding, 723 K. The precursor's carbon has no sink in the model's main runs, so any that stays shuts the face, and limits the growth by assumption. A lack of deposition by the precursor alone, or a window's upper end, is therefore no sign that it's stable. In the other limit, if its carbon can also become graphite with no barrier, which may be too easy, the precursor alone first goes on depositing at 425 °C in rev-vdW-DF2. Only bare C atoms and chains become graphite, so any other fragments can jam the face, and delay that by over 100 K. Each functional takes free Ni(tmeda)Cl2 at its own lowest spin, with 0 unpaired electrons in rev-vdW-DF2, but 2 in r²SCAN+rVV10 and 2 in RPBE. On the face they all began from rev-vdW-DF2's spin, so one that favours another may bind it too weakly, by up to several tenths of an eV.", "rev-vdW-DF2": 698.0, "r²SCAN+rVV10": 773.0, "optB88-vdW": 698.0, "RPBE": 873.0}, {"member": "NiCp(NO)", "note": "No temperature can be given in rev-vdW-DF2, r²SCAN+rVV10, optB88-vdW and RPBE. The precursor's carbon has no sink in the model's main runs, so any that stays shuts the face, and limits the growth by assumption. A lack of deposition by the precursor alone, or a window's upper end, is therefore no sign that it's stable. In the other limit, if its carbon can also become graphite with no barrier, which may be too easy, the precursor alone still stops up to 650 °C in rev-vdW-DF2. Other residues, or fragments that don't reach bare C, can still shut the face, so that is no sign of stability either. Near or below the simulated amounts of O*, DFT's layers rebuild the face or react, so their saturation is unsure, and a real face may go on reacting."}]}, {"quantity": "the width of the film's window of self-limited growth up to 400 °C, in K (25 for each temperature in it)", "methods_and_checks": ["Our own mean-field simulations of thermal ALD on one face of the film, every 25 °C from 50 to 650 °C, with rate constants from plane-wave DFT: rev-vdW-DF2's structures and vibrations, and each functional's single points. Doses are 10 Pa of the precursor for 2 s and 100 Pa of each co-reactant for 10 s. optB88-vdW is close kin to rev-vdW-DF2, and RPBE has no dispersion, which can give a molecule a false barrier to landing. The model has only the film's own surface and buries free carbon only where a quantity says so, so it can miss the decomposition that ends a real window. It assumes that by-products never return, so that an uphill cycle can run, that a dose of Si or B limits itself, and that just one layer of a compound film can react in a cycle, and mixes freely. It also assumes that H and a co-reactant's own species don't crowd the precursor's, though in DFT's layers they do. Many windows rest on that, so a note gives rev-vdW-DF2's value with shared crowding where it differs. Each cycle has its own list of steps, whose choice can change a carbon-bearing precursor's growth hundreds of times, and decide whether there is any. A full layer can jam, since a step's products need their whole size in it, which can give a false lack of growth. Growth can be very sensitive to those sizes: making one residue 7% smaller cut one cycle's a hundredfold, and giving fragments that differ only in H their own sizes, in place of one, moved some onsets by over 200 K, in several functionals alike. Growth counts as the film's where it's near its composition, the precursor doesn't go on depositing with its residues, and no one foreign solid stays favoured, with over one atom a nm² of its foreign elements on the face, through all the doses (in unlimited growth, the precursor's) of the last cycle, or of most of the last ones where they swing. One usually is after some dose, so a real film may be impure. Growth doesn't count as self-limited where a longer dose of the precursor, or of a co-reactant with Al or Zn, was found to raise the deposit steeply, to several layers. All four functionals put every checked deposition from a halide, a carbonyl or RuO4 too far uphill, by about half of its enthalpy's mean size, so a lack of growth, or etching, may be false even where they agree. This model missed our pass mark against published processes (70% of each outcome right, and temperatures within 50 K, better than guessing their median and 75% in order). So did an earlier version, whose cases guided its changes. It ran at its own doses, on flat faces, and is fitted to no case, but wasn't built blind to any. Growth counted, self-limited or not, at any temperature that the paper tried, unless one foreign solid stayed favoured. The figures are rev-vdW-DF2's. Its new cases are too few for a pass. Of 6 processes that grew the metal, it grew it in 3, but all of those are just old cases with one more dose. In 6 that grew an oxide or a nitride, it grew no metal, but nothing else either. For 7 precursors, its temperatures of decomposition were a mean 219 K from the published ones (42% of the absolute temperature; +162 K with its sign), or 120 K (23%; +40 K) if their carbon can become graphite, against 85 K for guessing their median. Many of the published ones are only upper bounds, and one is disputed. On the old cases, which are no test of the changes, it grew the metal in 19 of the 24 that did (RPBE in 4, and rev-vdW-DF2 in 2 if every adsorbate crowds every other), and wrongly in 3 of the 11 that didn't. It was off by 78 K (16%; +58 K) in 18 lowest reported temperatures of growth, against 47 K for guessing, and by 267 K (50%; +255 K) in 8 of decomposition, or 126 K (24%; +37 K) with graphite, against 86 K. Temperatures outside 50 to 650 °C count as those ends, and without graphite 9 of the 15 precursors didn't decompose below 650 °C. Most of the processes that grew the metal burn the ligands of Ru, Rh or Ir, and none confirms the model's growth from a chloride, or of a silicide or an aluminide. The model also missed our pass mark on published processes for Co, Cu, Ni, Pt, W and four nitrides, with no silicide or aluminide among them. They were listed beforehand, but the model was then changed after runs on closely related cycles, and a few weren't calculated. In rev-vdW-DF2 it grew the metal in 13 of 15 that did (7 if every adsorbate crowds every other, and 4 in RPBE), though two of those were only a Cu precursor's own decomposition. The count stayed at 13 until more of nitrogen's steps were added, which made it 14, but that came after these results had been seen, so the gain is no test. It grew the metal in just 2 of 12 more that had been set aside as poorer tests. It grew a conducting nitride in 2 of 10 that did, and only from 450 °C. Of 28 that gave an oxide, another nitride or nothing, it wrongly grew the conductor in 11 (4 with that crowding), and nothing in 14. With O₂ or O₃ as the only co-reactant, all 12 processes of Co, Cu, Ni and W really gave oxides, but it gave the metal in 7. It was off by a mean 122 K (23% of the absolute temperature; +89 K with its sign) in 11 lowest reported temperatures of growth, most of all on the nitrides, against 79 K for guessing their median. In 11 temperatures of decomposition, many only bounds and none on Cu or Ni, it was off by 264 K (51%; +264 K), or 135 K (26%; +84 K) with graphite, against 66 K. Those figures count as 650 °C the 2 that didn't grow below that, and the 7 that didn't decompose (1 with graphite)."], "members": [{"member": "Ni(CH2CHCH2)2", "note": "Any metal from the precursor by itself grows at this compound face's rates, though it would soon cover the face, so such growth may be false. The precursor's carbon has no sink in the model's main runs, so any that stays shuts the face, and limits the growth by assumption. A lack of deposition by the precursor alone, or a window's upper end, is therefore no sign that it's stable. In the other limit, if its carbon can also become graphite with no barrier, which may be too easy, the precursor alone first goes on depositing at 150 °C in rev-vdW-DF2. Only bare C atoms and chains become graphite, so any other fragments can jam the face, and delay that by over 100 K. In rev-vdW-DF2 at 325 and 400 °C a dose converts or removes nearly all of the main solid in the one layer within reach, so with a deeper reach it might go on.", "rev-vdW-DF2": 0.0, "r²SCAN+rVV10": 0.0, "optB88-vdW": 0.0, "RPBE": 0.0}, {"member": "Ni(CH2CHCH2)Cp", "note": "The precursor's carbon has no sink in the model's main runs, so any that stays shuts the face, and limits the growth by assumption. A lack of deposition by the precursor alone, or a window's upper end, is therefore no sign that it's stable. In the other limit, if its carbon can also become graphite with no barrier, which may be too easy, the precursor alone first goes on depositing at 400 °C in rev-vdW-DF2. Only bare C atoms and chains become graphite, so any other fragments can jam the face, and delay that by over 100 K.", "rev-vdW-DF2": 0.0, "r²SCAN+rVV10": 0.0, "optB88-vdW": 0.0, "RPBE": 0.0}, {"member": "Ni(CO)4", "note": "Any metal from the precursor by itself grows at this compound face's rates, though it would soon cover the face, so such growth may be false. The precursor's carbon has no sink in the model's main runs, so any that stays shuts the face, and limits the growth by assumption. A lack of deposition by the precursor alone, or a window's upper end, is therefore no sign that it's stable. In the other limit, if its carbon can also become graphite with no barrier, which may be too easy, the precursor alone first goes on depositing at 50 °C in rev-vdW-DF2. Only bare C atoms and chains become graphite, so any other fragments can jam the face, and delay that by over 100 K.", "rev-vdW-DF2": 0.0, "r²SCAN+rVV10": 0.0, "optB88-vdW": 0.0, "RPBE": 0.0}, {"member": "Ni(EtCp)2", "note": "Any metal from the precursor by itself grows at this compound face's rates, though it would soon cover the face, so such growth may be false. The precursor's carbon has no sink in the model's main runs, so any that stays shuts the face, and limits the growth by assumption. A lack of deposition by the precursor alone, or a window's upper end, is therefore no sign that it's stable. In the other limit, if its carbon can also become graphite with no barrier, which may be too easy, the precursor alone first goes on depositing at 225 °C in rev-vdW-DF2. Only bare C atoms and chains become graphite, so any other fragments can jam the face, and delay that by over 100 K. ", "rev-vdW-DF2": 0.0, "r²SCAN+rVV10": 0.0, "optB88-vdW": 0.0, "RPBE": 0.0}, {"member": "Ni(Me-amd)2", "note": "Any metal from the precursor by itself grows at this compound face's rates, though it would soon cover the face, so such growth may be false. As the precursor lands, a ligand already lets go of much of its hold on the metal, so its binding includes that, and its first barriers aren't those of the whole molecule. Whether a search finds such a form is partly chance, and can make similar precursors' binding differ by over 2 eV. The precursor's carbon has no sink in the model's main runs, so any that stays shuts the face, and limits the growth by assumption. A lack of deposition by the precursor alone, or a window's upper end, is therefore no sign that it's stable. In the other limit, if its carbon can also become graphite with no barrier, which may be too easy, the precursor alone first goes on depositing at 75 °C in rev-vdW-DF2. Only bare C atoms and chains become graphite, so any other fragments can jam the face, and delay that by over 100 K.", "rev-vdW-DF2": 0.0, "r²SCAN+rVV10": 0.0, "optB88-vdW": 0.0, "RPBE": 0.0}, {"member": "Ni(PF3)4", "rev-vdW-DF2": 0.0, "r²SCAN+rVV10": 0.0, "optB88-vdW": 0.0, "RPBE": 0.0}, {"member": "Ni(acac)2", "note": "The precursor's carbon has no sink in the model's main runs, so any that stays shuts the face, and limits the growth by assumption. A lack of deposition by the precursor alone, or a window's upper end, is therefore no sign that it's stable. In the other limit, if its carbon can also become graphite with no barrier, which may be too easy, the precursor alone still stops up to 650 °C in rev-vdW-DF2. Other residues, or fragments that don't reach bare C, can still shut the face, so that is no sign of stability either. At 125 to 150 °C in rev-vdW-DF2 the cycles don't settle, but swing, and their mean is given. Such swings need the model's uniform layer, and may not be real. Near or below the simulated amounts of O*, DFT's layers rebuild the face or react, so their saturation is unsure, and a real face may go on reacting.", "rev-vdW-DF2": 0.0, "r²SCAN+rVV10": 0.0, "optB88-vdW": 0.0, "RPBE": 0.0}, {"member": "Ni(dmap)2", "note": "Any metal from the precursor by itself grows at this compound face's rates, though it would soon cover the face, so such growth may be false. The precursor's carbon has no sink in the model's main runs, so any that stays shuts the face, and limits the growth by assumption. A lack of deposition by the precursor alone, or a window's upper end, is therefore no sign that it's stable. In the other limit, if its carbon can also become graphite with no barrier, which may be too easy, the precursor alone first goes on depositing at 75 °C in rev-vdW-DF2. Only bare C atoms and chains become graphite, so any other fragments can jam the face, and delay that by over 100 K. Growth counts as self-limited at 125 to 150 °C in rev-vdW-DF2; 200 to 250 °C in r²SCAN+rVV10; 300 to 350 °C in optB88-vdW, though it's unlimited at a lower temperature. Only thresholds tell the two apart, so it may still rise in step with the dose. At 250 °C in r²SCAN+rVV10; 375 to 400 °C in optB88-vdW the cycles don't settle, but swing, and their mean is given. Such swings need the model's uniform layer, and may not be real. In rev-vdW-DF2 at 375 to 400 °C a dose converts or removes nearly all of the main solid in the one layer within reach, so with a deeper reach it might go on. Near or below the simulated amounts of O*, DFT's layers rebuild the face or react, so their saturation is unsure, and a real face may go on reacting.", "rev-vdW-DF2": 0.0, "r²SCAN+rVV10": 0.0, "optB88-vdW": 0.0, "RPBE": 0.0}, {"member": "Ni(iPr-amd)2", "note": "As the precursor lands, a ligand already lets go of much of its hold on the metal, so its binding includes that, and its first barriers aren't those of the whole molecule. Whether a search finds such a form is partly chance, and can make similar precursors' binding differ by over 2 eV. The precursor's carbon has no sink in the model's main runs, so any that stays shuts the face, and limits the growth by assumption. A lack of deposition by the precursor alone, or a window's upper end, is therefore no sign that it's stable. In the other limit, if its carbon can also become graphite with no barrier, which may be too easy, the precursor alone first goes on depositing at 450 °C in rev-vdW-DF2. Only bare C atoms and chains become graphite, so any other fragments can jam the face, and delay that by over 100 K. In rev-vdW-DF2 at 300 and 375 to 400 °C a dose converts or removes nearly all of the main solid in the one layer within reach, so with a deeper reach it might go on.", "rev-vdW-DF2": 0.0, "r²SCAN+rVV10": 0.0, "optB88-vdW": 0.0, "RPBE": 0.0}, {"member": "Ni(iPr-dad)2", "note": "The precursor's carbon has no sink in the model's main runs, so any that stays shuts the face, and limits the growth by assumption. A lack of deposition by the precursor alone, or a window's upper end, is therefore no sign that it's stable. In the other limit, if its carbon can also become graphite with no barrier, which may be too easy, the precursor alone first goes on depositing at 500 °C in rev-vdW-DF2. Only bare C atoms and chains become graphite, so any other fragments can jam the face, and delay that by over 100 K.", "rev-vdW-DF2": 0.0, "r²SCAN+rVV10": 0.0, "optB88-vdW": 0.0, "RPBE": 0.0}, {"member": "Ni(tmeda)Cl2", "note": "The precursor's carbon has no sink in the model's main runs, so any that stays shuts the face, and limits the growth by assumption. A lack of deposition by the precursor alone, or a window's upper end, is therefore no sign that it's stable. In the other limit, if its carbon can also become graphite with no barrier, which may be too easy, the precursor alone first goes on depositing at 425 °C in rev-vdW-DF2. Only bare C atoms and chains become graphite, so any other fragments can jam the face, and delay that by over 100 K. Each functional takes free Ni(tmeda)Cl2 at its own lowest spin, with 0 unpaired electrons in rev-vdW-DF2, but 2 in r²SCAN+rVV10 and 2 in RPBE. On the face they all began from rev-vdW-DF2's spin, so one that favours another may bind it too weakly, by up to several tenths of an eV. ", "rev-vdW-DF2": 0.0, "r²SCAN+rVV10": 0.0, "optB88-vdW": 0.0, "RPBE": 0.0}, {"member": "NiCl2", "note": "For this halide the functionals may err downhill. rev-vdW-DF2's enthalpy of NiCl2(g) → Ni(s) + Cl2(g) at 25 °C is 0.29 eV, 63% under CCSD(T)'s 0.78 (which uses the metal's measured sublimation), and optB88-vdW's is near it. So their growth, above all by the precursor alone, may be false or begin too cold. Any metal from the precursor by itself grows at this compound face's rates, though it would soon cover the face, so such growth may be false. In rev-vdW-DF2 NiCl2's dose is over 10,000 times its vapour pressure at 50 to 275 °C, so it would probably just condense there. The model doesn't let it, so any growth there may be false. Growth counts as self-limited at 325 to 400 °C in rev-vdW-DF2; 400 to 425 °C in r²SCAN+rVV10, but may not be saturated, since at up to 100 K less the deposit rises steeply with a longer dose. At 250 °C in r²SCAN+rVV10 the cycles don't settle, but swing, and their mean is given. Such swings need the model's uniform layer, and may not be real. In rev-vdW-DF2 at 225 to 400 °C a dose converts or removes nearly all of the main solid in the one layer within reach, so with a deeper reach it might go on.", "rev-vdW-DF2": 0.0, "r²SCAN+rVV10": 150.0, "optB88-vdW": 0.0, "RPBE": 0.0}, {"member": "NiCp(NO)", "note": "The precursor's carbon has no sink in the model's main runs, so any that stays shuts the face, and limits the growth by assumption. A lack of deposition by the precursor alone, or a window's upper end, is therefore no sign that it's stable. In the other limit, if its carbon can also become graphite with no barrier, which may be too easy, the precursor alone still stops up to 650 °C in rev-vdW-DF2. Other residues, or fragments that don't reach bare C, can still shut the face, so that is no sign of stability either. Near or below the simulated amounts of O*, DFT's layers rebuild the face or react, so their saturation is unsure, and a real face may go on reacting.", "rev-vdW-DF2": 0.0, "r²SCAN+rVV10": 0.0, "optB88-vdW": 0.0, "RPBE": 0.0}], "agreement": {"margin": 25.0, "all methods but RPBE": {"on_each_member's_sign": {"agree": 0, "disagree": 0, "too_close_to_tell": 13}, "on_each_pair's_order": {"agree": 0, "disagree": 0, "too_close_to_tell": 78}}, "all methods": {"on_each_member's_sign": {"agree": 0, "disagree": 0, "too_close_to_tell": 13}, "on_each_pair's_order": {"agree": 0, "disagree": 0, "too_close_to_tell": 78}}, "r²SCAN+rVV10 against rev-vdW-DF2": {"on_each_member's_sign": {"agree": 0, "disagree": 0, "too_close_to_tell": 13}, "on_each_pair's_order": {"agree": 0, "disagree": 0, "too_close_to_tell": 78}, "mean_difference": 11.5, "mean_absolute_difference_as_percent_of_the_mean_size": null, "mean_absolute_difference_in_changes_between_members_as_percent_of_their_mean_size": null}, "optB88-vdW against rev-vdW-DF2": {"on_each_member's_sign": {"agree": 0, "disagree": 0, "too_close_to_tell": 13}, "on_each_pair's_order": {"agree": 0, "disagree": 0, "too_close_to_tell": 78}, "mean_difference": 0.0, "mean_absolute_difference_as_percent_of_the_mean_size": null, "mean_absolute_difference_in_changes_between_members_as_percent_of_their_mean_size": null}, "RPBE against rev-vdW-DF2": {"on_each_member's_sign": {"agree": 0, "disagree": 0, "too_close_to_tell": 13}, "on_each_pair's_order": {"agree": 0, "disagree": 0, "too_close_to_tell": 78}, "mean_difference": 0.0, "mean_absolute_difference_as_percent_of_the_mean_size": null, "mean_absolute_difference_in_changes_between_members_as_percent_of_their_mean_size": null}}}]}